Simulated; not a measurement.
{"series": "On bare bixbyite In₂O₃(111), MCl₃ converts the oxide: one In atom leaves with Cl ligands, and the rest of the reagent stays", "what_changes": "the central atom M", "about": "These values are gathered from the members' own records, and the series may have further members that aren't given here. A pair of members is compared in the methods that have both. The methods disagree on it if two put it in opposite orders, each by more than any stated margin, and it's otherwise too close to tell if one is within that margin. Signs are counted likewise. A percentage is null where the mean size is within the margin. Agreement between methods doesn't show that they're right.", "quantities": [{"quantity": "the energy of the conversion, in eV", "methods_and_checks": ["A model of a step in thermal atomic layer etching. Materials and reagents are varied systematically, so this pair needn't be a known or workable etch. Each value is the energy of its equation's right side less the left, so a large positive one is a very unfavourable step. What isn't in square brackets is a gas. Each gas is the one written molecule, though some would condense or form dimers, as those of Al and Ga do strongly. A conversion counts from the free reagent and the bare surface, so it includes the binding of all that stays. The merely adsorbed reagent may lie far lower, so a negative value doesn't show that the oxide is etched. Plane-wave PAW DFT, with no zero-point terms. Learned potentials proposed the structures, r²SCAN+rVV10 converged them, and any other method is a single point on those. RPBE has no dispersion term, so can put a state that dispersion binds, as it does a large adsorbed molecule, far too high. This sort of step hasn't been checked against measurements on surfaces. With two or more ligands on the atom, one search alone can miss a far lower form. "], "members": [{"member": "Al", "note": "[surface] + AlCl₃ → [converted surface] + InCl₃.", "r²SCAN+rVV10": -0.76, "HSE06-D3(BJ)": -0.83, "rev-vdW-DF2": -0.99, "RPBE": -1.1, "ωB97M-V": -0.85}, {"member": "B", "note": "[surface] + BCl₃ → [converted surface] + InCl₃.", "r²SCAN+rVV10": 0.1, "HSE06-D3(BJ)": -0.03, "rev-vdW-DF2": -0.07, "RPBE": -0.33}, {"member": "Ga", "note": "[surface] + GaCl₃ → [converted surface] + InCl₃.", "r²SCAN+rVV10": 0.28, "HSE06-D3(BJ)": 0.27, "rev-vdW-DF2": 0.15, "RPBE": 0.04, "ωB97M-V": 0.24}], "agreement": {"margin": 0.03, "all methods but RPBE": {"on_each_member's_sign": {"agree": 2, "disagree": 1}, "on_each_pair's_order": {"agree": 3, "disagree": 0}}, "all methods": {"on_each_member's_sign": {"agree": 2, "disagree": 1}, "on_each_pair's_order": {"agree": 3, "disagree": 0}}, "HSE06-D3(BJ) against r²SCAN+rVV10": {"on_each_member's_sign": {"agree": 2, "disagree": 0, "too_close_to_tell": 1}, "on_each_pair's_order": {"agree": 3, "disagree": 0}, "mean_difference": -0.07, "mean_absolute_difference_as_percent_of_the_mean_size": 18.4, "mean_absolute_difference_in_changes_between_members_as_percent_of_their_mean_size": 11.5}, "rev-vdW-DF2 against r²SCAN+rVV10": {"on_each_member's_sign": {"agree": 2, "disagree": 1}, "on_each_pair's_order": {"agree": 3, "disagree": 0}, "mean_difference": -0.177, "mean_absolute_difference_as_percent_of_the_mean_size": 46.5, "mean_absolute_difference_in_changes_between_members_as_percent_of_their_mean_size": 9.6}, "ωB97M-V against r²SCAN+rVV10": {"on_each_member's_sign": {"agree": 2, "disagree": 0}, "on_each_pair's_order": {"agree": 1, "disagree": 0}, "mean_difference": -0.065, "mean_absolute_difference_as_percent_of_the_mean_size": 12.5, "mean_absolute_difference_in_changes_between_members_as_percent_of_their_mean_size": 4.8}, "RPBE against r²SCAN+rVV10": {"on_each_member's_sign": {"agree": 2, "disagree": 1}, "on_each_pair's_order": {"agree": 3, "disagree": 0}, "mean_difference": -0.337, "mean_absolute_difference_as_percent_of_the_mean_size": 88.6, "mean_absolute_difference_in_changes_between_members_as_percent_of_their_mean_size": 18.3}}}]}